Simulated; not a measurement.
{"formula": "Ba2TaAs3", "space_group": "Cmcm", "property": "Bader charges", "method": {"name": "r²SCAN+rVV10, with Bader's analysis of the density", "program": "our DFT code", "known_error": "In our tests on over 100 crystals, our DFT code's and VASP's mean charges of an element differed by 0.01 e in the median, and by about 0.3 e at most, in perchlorates, where our DFT code's match a calculation with all the electrons."}, "notes": ["Sites are numbered by element in the order of the structure's list, and are given only where an element's atoms differ by 0.05 e or more.", "A Bader charge is not an oxidation state: in a salt it's usually smaller, and in an alloy it also counts how the atoms share the space.", "Our own script averages the atoms' charges, and gives any maximum of the density on a bond between two like atoms of a non-metal or metalloid to those atoms.", "Electrons between the atoms, as in an electride, count as an atom's unless the density has a maximum there.", "The values leave out spin–orbit coupling."], "structure": {"cell": {"a": 12.879, "b": 9.134, "c": 5.756}, "sites": [["Ba", "8g", 0.1458, 0.1691, 0.25], ["Ta", "4c", 0, 0.5843, 0.25], ["As", "4c", 0, 0.8534, 0.25], ["As", "8e", 0.3442, 0, 0]], "relaxed_in": "r²SCAN+rVV10", "starting_structure": "a guess, made by putting other elements into another crystal's structure, and relaxing or resizing it with learned potentials"}, "values": {"mean_charges_e": {"Ba": 1.29, "Ta": 1.26, "As": -1.28}, "charges_of_unlike_sites_e": {"As1": -1.5, "As2": -1.17}, "mean_basin_volumes_Å3": {"Ba": 28.1, "Ta": 17.2, "As": 32.0}}, "ground_state": {"method": "r²SCAN+rVV10", "program": "our DFT code", "energy_above_hull_meV_per_atom": 0, "magnetic_order": "none"}, "run_times": {"this_property": ["Our DFT code, r²SCAN+rVV10 single point with Bader charges (12 atoms, 288 k-points): 22 s on 16 vCPUs (AMD EPYC)."]}}